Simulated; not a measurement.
{"formula": "ZnTa4Te4Se4", "space_group": "F-43m", "property": "band gap", "method": {"name": "HSE06, without phonons or spin–orbit coupling, but for the values that name the coupling", "program": "dft", "known_error": "In our tests on 27 semiconductors to which it gave under 1 eV, HSE06 missed the measured gap by 0.2 eV on average."}, "notes": ["The change that spin–orbit coupling makes to the gap is from HSE06 made self-consistent with it.", "In our tests on 16 gaps under 4 eV, HSE06 with the coupling was 0.2 eV narrower than measured on average, and it can be 1 eV narrower in an ionic crystal."], "structure": {"cell": {"a": 10.874}, "sites": [["Zn", "4a", 0, 0, 0], ["Ta", "16e", 0.4009, 0.4009, 0.4009], ["Te", "16e", 0.1352, 0.1352, 0.1352], ["Se", "16e", 0.6308, 0.6308, 0.6308]], "relaxed_in": "r²SCAN+rVV10", "starting_structure": "a guess, made by putting other elements into another crystal's structure, and relaxing or resizing it with learned potentials"}, "values": {"band_gap_eV": 0.79, "gap_type": "indirect", "valence_top_at": "Γ", "conduction_bottom_at": "X", "least_direct_gap_eV": 1.04, "least_direct_gap_at": "X", "band_gap_with_spin_orbit_eV": 0.52, "least_direct_gap_with_spin_orbit_eV": 0.92}, "ground_state": {"method": "r²SCAN+rVV10", "program": "dft", "energy_above_hull_meV_per_atom": 0, "band_gap_eV": 0.47, "band_gap_with_spin_orbit_eV": 0.26, "magnetic_order": "none"}, "run_times": {"this_property": ["HSE06 single point with band energies, 2 runs (13 atoms): 28 s (16 k-points, bands at 2 k-points) and 39 s (4×4×4 k-mesh, bands at 1 k-point) on 16 vCPUs (AMD EPYC).", "HSE06 single point (13 atoms, 4×4×4 k-mesh): 31 s on 16 vCPUs (AMD EPYC).", "HSE06+SOC single point with band energies (13 atoms, 16 k-points, bands at 2 k-points): 2.4 min on 32 vCPUs (AMD EPYC).", "Together these used 1.7 vCPU-hours."]}}